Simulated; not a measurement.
{"material": "Pnma CaMnO₃(100) on P2/c InTaO₄(110)", "family": "junctions of semiconductors and insulators", "design": {"substrate": "InTaO4", "film": "CaMnO3", "fit": 1}, "method": "One abrupt interface between two stoichiometric slabs in vacuum, at 0 K, with the film strained to the substrate. Indices are on the axes of each space group's standard setting. Each crystal was relaxed beforehand in r²SCAN+rVV10 in VASP. The learned potential PET-MAD ranked its faces and endings, and with D3 chose the arrangement, and but for magnetic metals and some other magnets set the film's thinning and inner displacements and each slab's far face, which DFT holds as they are. r²SCAN+rVV10 in our DFT code (PAW, 480 eV, dipole correction) relaxed up to 6 Å on each side of the interface, and the same atoms of each slab alone, for up to three pairs of endings. The values are those of the pair with the highest work of separation less the cost of its two cuts, which is the potential's less what the bare slabs gain in DFT. Band edges are those of the unstrained bulk crystals in HSE06, plus any spin–orbit shift from r²SCAN in VASP, lined up by the atoms' potentials in each slab's middle, and followed to the interface along any field there.", "check_against_measurements": {"summary": "The valence offsets were compared with published measurements on 103 pairs, whatever face was measured, and the conduction offsets on 40, many of them derived from measured gaps. They were 0.91 and 0.93 eV off (root mean square). Half of the valence offsets were within 0.38 eV, but 19 missed by over 1 eV, and the worst by 3.9 eV. Sorted afterwards, those with a face that is said to be made neutral by a partly filled plane, or with a warning of a field, did no better than predicting no change, and those with a gap of over 6 eV were about 1.2 eV off. The work and the dipole are unchecked. About a fifth of the library was added after this comparison: most of its magnets, ordered alloys and semimetals, every crystal of over 24 atoms, and those with Pr, Nd or a noble gas.", "properties": {"valence offset": {"bar": "missed, with a mean error in a change of 0.92 eV, against a bar of 0.35 and 1.76 for predicting no change", "least_change_taken_as_resolved": "0.95 eV"}, "conduction offset": {"bar": "missed, with a mean error in a change of 0.70 eV, against a bar of 0.35 and 1.42 for predicting no change", "least_change_taken_as_resolved": "0.95 eV"}}}, "warnings": ["Real CaMnO₃ has another antiferromagnetic order than this one.", "HSE06 can miss a magnet's gap by over 1 eV. It makes those of iron(III)'s and chromium(III)'s oxides too wide, and those of manganese(II)'s compounds too narrow.", "Nothing tests how far the two crystals would react in time, or whether this interface could be grown. Other faces, endings or oxygen contents can give very different values."], "caution": "Some of these results are doubtful; see the notes after them.", "substrate": {"formula": "InTaO4", "space_group": "P2/c", "lattice_lengths_A": [4.837, 5.782, 5.162], "face": "(110)", "cells_in_the_ending": 1, "outer_planes_before_relaxing": "InTaO₂, O₂ at 0.8 Å, O₂ at 2.0 Å, InTaO₂ at 2.7 Å", "on_the_relaxed_bare_face": "each element's outermost atom lies at a depth of 0.0 Å for O, 0.6 Å for In and 0.7 Å for Ta", "hse06_gap_eV": 5.36, "r2scan_rvv10_gap_without_spin_orbit_coupling_eV": 4.31, "spin_orbit_coupling_included": true, "bare_ionisation_energy_eV": 8.13, "bare_electron_affinity_eV": 2.77}, "film": {"formula": "CaMnO3", "space_group": "Pnma", "lattice_lengths_A": [5.281, 7.41, 5.243], "face": "(100)", "cells_in_the_ending": 1, "outer_planes_before_relaxing": "O₂, CaMn₂O₂ at 1.1 Å, Ca at 1.3 Å, O₂ at 2.2 Å", "on_the_relaxed_bare_face": "each element's outermost atom lies at a depth of 0.0 Å for O, 0.8 Å for Ca and 1.0 Å for Mn", "space_group_note": "The group is that without the spins. The cell was relaxed in a magnetic order of lower symmetry.", "note": "The lattice lengths are the unstrained crystal's, and the bare levels the strained film's.", "hse06_gap_eV": 1.91, "r2scan_rvv10_gap_without_spin_orbit_coupling_eV": 1.12, "spin_orbit_coupling_included": false, "bare_ionisation_energy_eV": 7.6, "bare_electron_affinity_eV": 5.69}, "fit": "1 cell of CaMnO₃(100) on 1 of InTaO₄(110), with [001] along [001], in 38.9 Å² and 150 atoms; the film is strained by +1.9% and −1.7% in the plane and −0.1% along its normal", "values": {"valence_offset_eV": 0.37, "conduction_offset_eV": -3.08, "work_of_separation_J_per_m2": 2.09, "shortest_distance_across_A": 1.84, "interface_dipole_eV": -0.16, "alignment": "straddling (type I), with the lower conduction edge in CaMnO₃ and the higher valence edge in CaMnO₃"}, "standard_errors": {}, "definitions": {"valence_offset_eV": "The film's valence edge less the substrate's.", "conduction_offset_eV": "The film's conduction edge less the substrate's.", "work_of_separation_J_per_m2": "The energy to part the interface into two relaxed slabs, with the film still strained.", "shortest_distance_across_A": "The shortest distance between an atom of the substrate and one of the film.", "interface_dipole_eV": "How far joining raises the film's levels against the substrate's, from where a common vacuum level puts them."}, "search": ["the learned potential PET-MAD, with D3's dispersion, relaxed 32 placings, and has a work of separation of 2.00 J/m² for this one", "InTaO₄ ends, before relaxing and in one cell of its face, in InTaO₂, O₂ at 0.8 Å, O₂ at 2.0 Å, InTaO₂ at 2.7 Å", "CaMnO₃ ends, before relaxing and in one cell of its face, in O₂, CaMn₂O₂ at 1.1 Å, Ca at 1.3 Å, O₂ at 2.2 Å", "the potential has no spin, and was given Ge in place of Mn"], "other_endings": [], "bonding": "shortest distance across 1.84 Å (Mn–O, the film's atom first); contacts within 1.17 times their covalent radii and 0.7 Å of both atoms' shortest: Mn–O 5.1 per nm² at 1.84–2.04 Å, O–Ta 5.1 per nm² at 2.14–2.34 Å, O–In 7.7 per nm² at 2.16–2.33 Å, Ca–O 7.7 per nm² at 2.26–2.44 Å", "magnetism": ["bulk CaMnO₃ is antiferromagnetic, with 2.7 µB on Mn, which came lowest from 4 collinear starts in VASP's r²SCAN before it was relaxed, by 2 meV for each magnetic atom; longer and non-collinear orders weren't tried, and the real crystal's may differ", "in our DFT code's spheres, which differ from VASP's, its magnetic atoms nearest the interface have 2.4 µB on Mn, against 2.2 µB on Mn at the bare face; inside the slab they have 2.4 µB on Mn", "CaMnO₃'s cells are counted as magnetic ones, and its slab's moments needn't cancel", "with spins started as in the bulk, the joined cell has 0.0 µB, and its parts 0.0"], "moments_of_the_structures_atoms_bohr_magnetons": [0.0, 0.0, -0.0, -0.0, 0.0, 0.0, 0.0, 0.0, -0.0, -0.0, 0.0, 0.0, 0.0, 0.0, -0.0, -0.0, 0.0, 0.0, 0.0, 0.0, -0.0, -0.0, 0.0, 0.0, 0.0, 0.0, -0.0, -0.0, 0.0, 0.0, -0.0, 0.0, -0.0, -0.0, -0.0, -0.0, -0.0, -0.0, -0.0, -0.0, 0.0, -0.0, -0.0, -0.0, -0.0, -0.0, -0.0, 0.0, 0.0, -0.0, 0.0, -0.0, -0.0, -0.0, 0.0, -0.0, -0.0, 0.0, 0.01, 0.01, -0.08, 0.08, 0.0, -0.0, 2.26, -2.27, -0.0, 0.0, -0.03, 0.03, -0.03, 0.03, -0.0, 0.0, 2.46, -2.45, 0.01, -0.0, -0.05, 0.05, -0.06, 0.06, 0.0, -0.0, 2.43, -2.43, -0.0, 0.0, -0.06, 0.06, -0.05, 0.05, -0.0, 0.0, 2.44, -2.43, 0.0, -0.0, -0.05, 0.05, -0.05, 0.06, 0.0, -0.0, 2.43, -2.44, -0.0, 0.0, -0.05, 0.05, -0.05, 0.05, -0.0, 0.0, 2.44, -2.43, 0.0, -0.0, -0.05, 0.05, -0.05, 0.06, 0.0, -0.0, 2.43, -2.44, -0.0, 0.0, -0.05, 0.07, -0.06, 0.05, -0.0, 0.01, 2.44, -2.45, -0.01, 0.0, -0.07, 0.09, -0.08, 0.07, -0.0, -0.01, 2.39, -2.38, 0.01, 0.0, -0.04, -0.01], "structure": {"cell_A": [[5.162, 0.0, 0.0], [-0.112, 7.537, 0.0], [0.0, 0.0, 56.0]], "symbols": "O O Ta In O O O O In Ta O O O O Ta In O O O O In Ta O O O O Ta In O O O O In Ta O O O O Ta In O O O O In Ta O O O O Ta In O O O O In Ta O O O O Ca O Mn Mn O Ca O O O O Ca O Mn Mn O Ca O O O O Ca O Mn Mn O Ca O O O O Ca O Mn Mn O Ca O O O O Ca O Mn Mn O Ca O O O O Ca O Mn Mn O Ca O O O O Ca O Mn Mn O Ca O O O O Ca O Mn Mn O Ca O O O O Ca O Mn Mn O Ca O O", "substrate_atoms": 60, "positions_from_the_learned_potential_A": [[1.81, 4.59, 6.93], [1.35, 1.1, 6.87], [1.33, 2.86, 7.59], [1.6, 6.63, 7.51], [4.77, 3.23, 8.01], [3.45, 7.23, 8.14], [2.21, 2.6, 9.22], [0.58, 6.27, 9.31], [4.05, 3.44, 9.94], [4.05, 7.19, 9.87], [4.89, 1.38, 10.12], [3.11, 5.31, 10.15], [2.5, 0.03, 10.92], [0.68, 3.96, 10.99], [1.46, 5.68, 11.18], [1.49, 1.87, 11.2], [4.99, 6.63, 11.72], [3.25, 2.86, 11.88], [2.21, 5.55, 12.91], [0.52, 1.78, 13.07], [3.98, 6.56, 13.58], [4.04, 2.77, 13.6], [4.79, 4.49, 13.79], [3.1, 0.88, 13.83], [2.4, 3.12, 14.66], [0.6, 7.04, 14.7], [1.46, 1.23, 14.89], [1.4, 4.98, 14.9], [4.98, 2.21, 15.42], [3.18, 5.99, 15.58], [2.21, 1.11, 16.62], [0.41, 4.89, 16.78], [3.98, 2.12, 17.29], [3.93, 5.87, 17.31], [4.79, 0.06, 17.5], [2.99, 3.98, 17.53], [2.29, 6.22, 18.37], [0.6, 2.61, 18.4], [1.35, 4.33, 18.6], [1.4, 0.54, 18.61], [4.87, 5.31, 19.13], [3.18, 1.55, 19.29], [2.09, 4.23, 20.33], [0.41, 0.46, 20.48], [3.88, 5.21, 20.99], [3.93, 1.42, 21.01], [4.67, 3.15, 21.21], [2.9, 7.06, 21.24], [2.28, 1.8, 22.04], [0.46, 5.71, 22.13], [1.27, 7.43, 22.31], [1.26, 3.64, 22.31], [4.87, 0.83, 22.84], [3.08, 4.55, 22.99], [1.99, 7.39, 24.0], [0.36, 3.68, 24.21], [3.98, 0.41, 24.66], [3.79, 4.2, 24.67], [2.44, 5.27, 25.68], [3.02, 2.49, 25.24], [2.42, 2.04, 49.12], [2.37, 5.6, 49.13], [1.41, 0.05, 48.51], [4.19, 3.83, 48.08], [3.67, 5.66, 47.96], [3.72, 2.0, 47.96], [3.72, 0.06, 48.03], [1.31, 3.82, 48.11], [0.23, 1.73, 47.13], [0.17, 5.95, 47.14], [2.78, 2.16, 46.41], [2.73, 5.5, 46.41], [3.88, 0.06, 45.64], [0.88, 3.84, 45.54], [1.15, 5.71, 45.47], [1.2, 1.96, 45.47], [1.53, 0.06, 45.4], [3.74, 3.84, 45.19], [4.86, 1.73, 44.37], [4.8, 5.94, 44.37], [2.25, 2.18, 43.88], [2.21, 5.49, 43.88], [1.18, 0.07, 43.02], [4.04, 3.83, 42.85], [3.72, 5.72, 42.81], [3.77, 1.95, 42.81], [3.5, 0.06, 42.76], [1.21, 3.83, 42.6], [0.14, 1.73, 41.73], [0.08, 5.94, 41.73], [2.71, 2.17, 41.25], [2.66, 5.49, 41.26], [3.84, 0.06, 40.38], [0.87, 3.83, 40.22], [1.14, 5.72, 40.17], [1.19, 1.95, 40.17], [1.52, 0.06, 40.13], [3.7, 3.84, 39.96], [4.83, 1.73, 39.09], [4.77, 5.94, 39.09], [2.25, 2.17, 38.62], [2.2, 5.5, 38.62], [1.18, 0.07, 37.74], [4.04, 3.83, 37.58], [3.72, 5.72, 37.53], [3.77, 1.95, 37.53], [3.5, 0.06, 37.49], [1.21, 3.83, 37.33], [0.14, 1.73, 36.45], [0.08, 5.94, 36.45], [2.71, 2.17, 35.98], [2.66, 5.49, 35.98], [3.84, 0.06, 35.1], [0.87, 3.83, 34.94], [1.14, 5.72, 34.9], [1.19, 1.95, 34.9], [1.52, 0.06, 34.85], [3.7, 3.84, 34.69], [4.83, 1.73, 33.81], [4.77, 5.94, 33.81], [2.25, 2.17, 33.34], [2.2, 5.5, 33.34], [1.18, 0.07, 32.47], [4.04, 3.83, 32.3], [3.72, 5.72, 32.26], [3.77, 1.95, 32.26], [3.5, 0.06, 32.22], [1.21, 3.83, 32.05], [0.13, 1.69, 31.17], [0.04, 5.99, 31.12], [2.69, 2.17, 30.71], [2.64, 5.5, 30.74], [3.84, 0.07, 29.86], [0.81, 3.84, 29.74], [1.13, 5.71, 29.61], [1.2, 1.94, 29.59], [1.55, 0.06, 29.47], [3.69, 3.85, 29.44], [4.81, 1.75, 28.61], [4.76, 6.04, 28.43], [2.29, 2.29, 28.04], [2.18, 5.38, 28.13], [1.02, 7.3, 26.93], [4.21, 3.86, 26.98], [3.6, 5.77, 27.02], [3.85, 1.96, 27.06], [3.32, 0.11, 26.86], [1.23, 3.57, 26.47], [0.09, 1.51, 26.0], [4.74, 5.98, 25.52]], "relaxed_positions_A": [[1.81, 4.59, 6.93], [1.35, 1.1, 6.87], [1.33, 2.86, 7.59], [1.6, 6.63, 7.51], [4.77, 3.23, 8.01], [3.45, 7.23, 8.14], [2.21, 2.6, 9.22], [0.58, 6.27, 9.31], [4.05, 3.44, 9.94], [4.05, 7.19, 9.87], [4.89, 1.38, 10.12], [3.11, 5.31, 10.15], [2.5, 0.03, 10.92], [0.68, 3.96, 10.99], [1.46, 5.68, 11.18], [1.49, 1.87, 11.2], [4.99, 6.63, 11.72], [3.25, 2.86, 11.88], [2.21, 5.55, 12.91], [0.52, 1.78, 13.07], [3.98, 6.56, 13.58], [4.04, 2.77, 13.6], [4.79, 4.49, 13.79], [3.1, 0.88, 13.83], [2.4, 3.12, 14.66], [0.6, 7.04, 14.7], [1.46, 1.23, 14.89], [1.4, 4.98, 14.9], [4.98, 2.21, 15.42], [3.18, 5.99, 15.58], [2.21, 1.11, 16.62], [0.41, 4.89, 16.78], [3.98, 2.12, 17.29], [3.93, 5.87, 17.31], [4.79, 0.06, 17.5], [2.99, 3.98, 17.53], [2.29, 6.22, 18.37], [0.6, 2.61, 18.4], [1.35, 4.33, 18.6], [1.4, 0.54, 18.61], [4.87, 5.31, 19.13], [3.18, 1.55, 19.29], [2.09, 4.23, 20.33], [0.41, 0.46, 20.48], [3.88, 5.21, 21.0], [3.93, 1.42, 21.01], [4.68, 3.14, 21.21], [2.89, 7.06, 21.24], [2.28, 1.8, 22.05], [0.46, 5.71, 22.14], [1.26, 7.43, 22.32], [1.26, 3.64, 22.33], [4.87, 0.84, 22.85], [3.09, 4.55, 23.0], [1.99, 7.39, 24.01], [0.38, 3.67, 24.23], [3.97, 0.42, 24.68], [3.81, 4.22, 24.68], [2.44, 5.29, 25.66], [3.03, 2.5, 25.25], [2.4, 2.04, 49.11], [2.36, 5.6, 49.12], [1.4, 0.05, 48.5], [4.17, 3.83, 48.06], [3.65, 5.66, 47.95], [3.7, 2.0, 47.95], [3.7, 0.06, 48.02], [1.29, 3.82, 48.1], [0.22, 1.73, 47.12], [0.15, 5.95, 47.13], [2.77, 2.16, 46.4], [2.72, 5.5, 46.4], [3.86, 0.06, 45.62], [0.86, 3.84, 45.53], [1.13, 5.71, 45.46], [1.19, 1.96, 45.46], [1.51, 0.06, 45.39], [3.72, 3.84, 45.18], [4.85, 1.73, 44.36], [4.78, 5.94, 44.36], [2.24, 2.18, 43.87], [2.19, 5.49, 43.87], [1.16, 0.07, 43.0], [4.03, 3.83, 42.84], [3.7, 5.72, 42.8], [3.76, 1.95, 42.8], [3.49, 0.06, 42.75], [1.19, 3.83, 42.59], [0.12, 1.73, 41.71], [0.06, 5.94, 41.71], [2.7, 2.17, 41.24], [2.65, 5.49, 41.24], [3.83, 0.06, 40.37], [0.85, 3.83, 40.2], [1.12, 5.72, 40.16], [1.18, 1.95, 40.16], [1.5, 0.06, 40.11], [3.69, 3.84, 39.95], [4.82, 1.73, 39.08], [4.76, 5.94, 39.08], [2.23, 2.17, 38.6], [2.18, 5.5, 38.61], [1.16, 0.07, 37.73], [4.03, 3.83, 37.56], [3.7, 5.72, 37.52], [3.76, 1.95, 37.52], [3.49, 0.06, 37.48], [1.19, 3.83, 37.31], [0.12, 1.73, 36.44], [0.06, 5.94, 36.44], [2.7, 2.17, 35.97], [2.65, 5.49, 35.97], [3.83, 0.06, 35.09], [0.85, 3.83, 34.93], [1.12, 5.72, 34.88], [1.18, 1.95, 34.88], [1.5, 0.06, 34.84], [3.69, 3.84, 34.68], [4.82, 1.73, 33.8], [4.76, 5.94, 33.8], [2.23, 2.17, 33.33], [2.18, 5.5, 33.33], [1.16, 0.07, 32.45], [4.03, 3.83, 32.29], [3.7, 5.72, 32.25], [3.76, 1.95, 32.25], [3.49, 0.06, 32.2], [1.19, 3.83, 32.04], [0.14, 1.69, 31.16], [0.04, 5.99, 31.15], [2.7, 2.18, 30.69], [2.64, 5.49, 30.7], [3.84, 0.06, 29.85], [0.8, 3.84, 29.73], [1.11, 5.71, 29.61], [1.2, 1.95, 29.58], [1.53, 0.07, 29.47], [3.68, 3.85, 29.41], [4.76, 1.74, 28.58], [4.76, 6.02, 28.47], [2.25, 2.26, 28.05], [2.16, 5.37, 28.11], [1.02, 7.31, 27.01], [4.2, 3.88, 26.96], [3.6, 5.75, 27.01], [3.85, 1.96, 27.04], [3.35, 0.09, 26.86], [1.24, 3.57, 26.52], [0.12, 1.52, 26.0], [4.74, 5.97, 25.5]], "largest_force_eV_per_A": 0.032}, "notes_on_the_results": {"warnings": ["The joined cell has rearranged, moving an atom of O in InTaO₄ by 2.5 Å, and another search could end elsewhere."]}, "run_times": ["structure search with the learned potential PET-MAD and D3 (150 atoms): 315 s on 16 vCPUs (AMD EPYC).", "r²SCAN+rVV10 potentials and edges of a bulk crystal in our DFT code, 2 runs (12 to 20 atoms): 5 to 11 s each on 16 vCPUs (AMD EPYC).", "HSE06 band edges of a bulk crystal in our DFT code, 2 runs (12 to 20 atoms): 8 to 27 s each on 16 vCPUs (AMD EPYC).", "r²SCAN+rVV10 relaxation of a slab in our DFT code, 3 runs (60 to 150 atoms): 45 to 1,122 s each on 16 vCPUs (AMD EPYC, Intel Xeon).", "r²SCAN+rVV10 single point of a slab in our DFT code (150 atoms): 193 s on 60 vCPUs (AMD EPYC).", "r²SCAN+rVV10 single point of a slab in our DFT code, 2 runs (60 to 90 atoms): 23 to 143 s each on 16 vCPUs (AMD EPYC)."]}